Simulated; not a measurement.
{"series": "The cleavage of fcc crystals on (1 1 1), with S on their sites, 1 in 4 cells", "what_changes": "the crystal", "about": "These values are gathered from the members' own records, and the series may have further members that aren't given here. A pair of members is compared in the methods that have both. The methods disagree on it if two put it in opposite orders, each by more than any stated margin, and it's otherwise too close to tell if one is within that margin. Signs are counted likewise. A percentage is null where the mean size is within the margin. Agreement between methods doesn't show that they're right.", "quantities": [{"quantity": "the change in the relaxed work of separation, in eV for each guest", "methods_and_checks": ["The work of separation is the energy to part the crystal at a cut, per unit area, and so is the sum of the two new faces' energies. The rigid one moves the two sides apart with no atom relaxed, and the traction is its slope with the opening. The relaxed work's change for each guest is the guest's energy on the new face less that in the crystal, which is the segregation energy in Rice and Wang's theory of embrittlement. A negative one weakens the crystal. The number of guests is fixed, as in a fast fracture, and every cell is neutral. r²SCAN relaxed a member in VASP 6.6.1 (a patched build), and any other functional is a single point on its structures, strained to its own lattice but for HSE06 and r²SCAN+rVV10. On the cases calculated so far, the main method missed its check against published measurements, most of them taken from abstracts or at second hand: against solutes' measured enthalpies of segregation to elements' surfaces, the sign was right in 63 of 69. The size was off by 85% (0.33 eV) at the median of 30, and typically 1.7 times the measured one, and the order was right in 87% of the pairs whose measurements differ by over 30%."], "members": [{"member": "Al", "r2SCAN": -1.64, "PBEsol": -1.23, "RPBE": -1.36, "r2SCAN+rVV10": -1.61}, {"member": "Cu", "r2SCAN": -1.5, "PBEsol": -1.33, "RPBE": -1.21, "r2SCAN+rVV10": -1.51}, {"member": "Rh", "note": "From either of two starts, a single point for PBEsol's value kept under half the moments of the state that it repeats, so it may be another magnetic state's. From either of two starts, a single point for RPBE's value kept under half the moments of the state that it repeats, so it may be another magnetic state's. r²SCAN gave the host's atoms at the faces moments of up to 0.46 μB, though the crystal isn't a magnet. It tends to overstate metals' magnetism.", "r2SCAN": -1.69, "PBEsol": -1.65, "RPBE": -1.55, "r2SCAN+rVV10": -1.75}, {"member": "Ir", "r2SCAN": -2.57, "PBEsol": -2.21, "RPBE": -2.36, "r2SCAN+rVV10": -2.6}], "agreement": {"margin": 0.03, "all methods": {"on_each_member's_sign": {"agree": 4, "disagree": 0}, "on_each_pair's_order": {"agree": 5, "disagree": 1}}, "PBEsol against r2SCAN": {"on_each_member's_sign": {"agree": 4, "disagree": 0}, "on_each_pair's_order": {"agree": 5, "disagree": 1}, "mean_difference": 0.245, "mean_absolute_difference_as_percent_of_the_mean_size": 13.2, "mean_absolute_difference_in_changes_between_members_as_percent_of_their_mean_size": 39.9}, "RPBE against r2SCAN": {"on_each_member's_sign": {"agree": 4, "disagree": 0}, "on_each_pair's_order": {"agree": 6, "disagree": 0}, "mean_difference": 0.23, "mean_absolute_difference_as_percent_of_the_mean_size": 12.4, "mean_absolute_difference_in_changes_between_members_as_percent_of_their_mean_size": 16.0}, "r2SCAN+rVV10 against r2SCAN": {"on_each_member's_sign": {"agree": 4, "disagree": 0}, "on_each_pair's_order": {"agree": 6, "disagree": 0}, "mean_difference": -0.0175, "mean_absolute_difference_as_percent_of_the_mean_size": 1.8, "mean_absolute_difference_in_changes_between_members_as_percent_of_their_mean_size": 8.9}}}, {"quantity": "the change in the peak of the rigid traction, in per cent", "methods_and_checks": ["The work of separation is the energy to part the crystal at a cut, per unit area, and so is the sum of the two new faces' energies. The rigid one moves the two sides apart with no atom relaxed, and the traction is its slope with the opening. The relaxed work's change for each guest is the guest's energy on the new face less that in the crystal, which is the segregation energy in Rice and Wang's theory of embrittlement. A negative one weakens the crystal. The number of guests is fixed, as in a fast fracture, and every cell is neutral. r²SCAN relaxed a member in VASP 6.6.1 (a patched build), and any other functional is a single point on its structures, strained to its own lattice but for HSE06 and r²SCAN+rVV10. On the cases calculated so far, the main method missed its check against published measurements, most of them taken from abstracts or at second hand: against solutes' measured enthalpies of segregation to elements' surfaces, the sign was right in 63 of 69. The size was off by 85% (0.33 eV) at the median of 30, and typically 1.7 times the measured one, and the order was right in 87% of the pairs whose measurements differ by over 30%."], "members": [{"member": "Al", "r2SCAN": -37.7, "PBEsol": -21.7, "RPBE": -27.8, "r2SCAN+rVV10": -35.8}, {"member": "Cu", "r2SCAN": -32.2, "PBEsol": -26.2, "RPBE": -29.9, "r2SCAN+rVV10": -29.9}, {"member": "Rh", "note": "From either of two starts, a single point for PBEsol's value kept under half the moments of the state that it repeats, so it may be another magnetic state's. From either of two starts, a single point for RPBE's value kept under half the moments of the state that it repeats, so it may be another magnetic state's. r²SCAN gave the host's atoms at the faces moments of up to 0.46 μB, though the crystal isn't a magnet. It tends to overstate metals' magnetism.", "r2SCAN": -23.0, "PBEsol": -21.1, "RPBE": -23.6, "r2SCAN+rVV10": -21.9}, {"member": "Ir", "r2SCAN": -22.7, "PBEsol": -20.4, "RPBE": -22.7, "r2SCAN+rVV10": -21.7}], "agreement": {"margin": 1.0, "all methods": {"on_each_member's_sign": {"agree": 4, "disagree": 0}, "on_each_pair's_order": {"agree": 3, "disagree": 1, "too_close_to_tell": 2}}, "PBEsol against r2SCAN": {"on_each_member's_sign": {"agree": 4, "disagree": 0}, "on_each_pair's_order": {"agree": 3, "disagree": 1, "too_close_to_tell": 2}, "mean_difference": 6.55, "mean_absolute_difference_as_percent_of_the_mean_size": 22.7, "mean_absolute_difference_in_changes_between_members_as_percent_of_their_mean_size": 84.9}, "RPBE against r2SCAN": {"on_each_member's_sign": {"agree": 4, "disagree": 0}, "on_each_pair's_order": {"agree": 4, "disagree": 1, "too_close_to_tell": 1}, "mean_difference": 2.9, "mean_absolute_difference_as_percent_of_the_mean_size": 11.1, "mean_absolute_difference_in_changes_between_members_as_percent_of_their_mean_size": 62.4}, "r2SCAN+rVV10 against r2SCAN": {"on_each_member's_sign": {"agree": 4, "disagree": 0}, "on_each_pair's_order": {"agree": 5, "disagree": 0, "too_close_to_tell": 1}, "mean_difference": 1.58, "mean_absolute_difference_as_percent_of_the_mean_size": 5.4, "mean_absolute_difference_in_changes_between_members_as_percent_of_their_mean_size": 8.7}}}]}